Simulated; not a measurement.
{"formula": "CaNi5Sn3", "space_group": "Cmcm", "property": "plasma frequency and Fermi velocity", "method": {"name": "r²SCAN", "program": "The DFT code and BoltzTraP2 26.3.1", "known_error": "In our tests on 28 metals, its plasma frequencies missed the measured ones by 13% in the median and were mostly too high, most of all in the magnets Fe and FeSn, at 1.7 and 2.6 times the measured."}, "notes": ["BoltzTraP2 interpolated the bands from 2208 irreducible k-points. The sums over the Fermi surface are at 300 K, without spin–orbit coupling. The plasma frequency is Drude's, unscreened. All electrons are taken to have one mean free path λ, which isn't calculated. Correlations that make electrons heavier are left out."], "caution": "The crystal's structure or ground state is in some doubt; see the notes after the results.", "structure": {"cell": {"a": 4.086, "b": 13.086, "c": 11.552}, "sites": [["Ca", "4c", 0, 0.2374, 0.25], ["Ni", "4a", 0, 0, 0], ["Ni", "8f", 0, 0.1787, 0.568], ["Ni", "8f", 0, 0.4515, 0.1317], ["Sn", "4c", 0, 0.9386, 0.25], ["Sn", "8f", 0, 0.3678, 0.5604]], "relaxed_in": "r²SCAN", "starting_structure": "a guess, made by putting other elements into a known structure and scaling its cell"}, "values": {"plasma_frequency_eV": 3.06, "rms_fermi_velocity_1e5_m_per_s": 3.31, "resistivity_times_mean_free_path_1e-16_ohm_m2": 18.6, "lowest_plasma_frequency_eV": 2.42, "highest_plasma_frequency_eV": 3.71, "resistivity_times_mean_free_path_along_best_axis_1e-16_ohm_m2": 13.5, "resistivity_times_mean_free_path_along_worst_axis_1e-16_ohm_m2": 27.8}, "ground_state": {"method": "r²SCAN", "program": "dft", "energy_above_hull_meV_per_atom": 85, "magnetic_order": "none"}, "notes_on_the_results": {"notes": ["The plasma frequency is 3.71 eV along a, 2.92 along b and 2.42 along c, with a root mean square of 3.06. On their own k-mesh, these sums have 0.56 states per eV and atom at the Fermi level.", "The resistivity times λ is 13.5 × 10⁻¹⁶ Ω m² along a, 19.7 along b and 27.8 along c, with a harmonic mean of 18.6.", "The remaining notes are on the crystal's structure and ground state.", "The crystal's relaxation moved far from the starting structure."]}, "run_times": {"this_property": ["r²SCAN single point with band energies, 13 runs (18 atoms, 180 k-points): from 11 s (bands at 66 k-points) to 1.9 min (bands at 320 k-points) on 16 vCPUs, summing to 12 min.", "BoltzTraP2, band interpolation and Boltzmann transport, 5 runs (18 atoms, 11 bands): from 2 s (66 irreducible k-points) to 32 s (2,208 irreducible k-points) on 4 vCPUs (AMD EPYC), summing to 48 s.", "Together these used 3.1 vCPU-hours."]}}